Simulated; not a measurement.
{"formula": "Nb6C5", "space_group": "P3_112", "property": "plasma frequency and Fermi velocity", "method": {"name": "r²SCAN", "program": "The DFT code and BoltzTraP2 26.3.1", "known_error": "In our tests on 28 metals, its plasma frequencies missed the measured ones by 13% in the median and were mostly too high, most of all in the magnets Fe and FeSn, at 1.7 and 2.6 times the measured."}, "notes": ["BoltzTraP2 interpolated the bands from 424 irreducible k-points. The sums over the Fermi surface are at 300 K, without spin–orbit coupling. The plasma frequency is Drude's, unscreened. All electrons are taken to have one mean free path λ, which isn't calculated. Correlations that make electrons heavier are left out."], "structure": {"cell": {"a": 5.489, "c": 15.475}, "sites": [["Nb", "6c", 0.0914, 0.2033, 0.9178], ["Nb", "6c", 0.0905, 0.5364, 0.2554], ["Nb", "6c", 0.4429, 0.2003, 0.7493], ["C", "3a", 0.1104, 0.8896, "1/3"], ["C", "3a", 0.4434, 0.5566, "1/3"], ["C", "3a", 0.7773, 0.2227, "1/3"], ["C", "3b", 0.1135, 0.8865, "5/6"], ["C", "3b", 0.7784, 0.2216, "5/6"]], "relaxed_in": "r²SCAN", "starting_structure": "a guess, made by putting other elements into another crystal's structure, and relaxing or resizing it with learned potentials"}, "values": {"plasma_frequency_eV": 2.55, "rms_fermi_velocity_1e5_m_per_s": 3.04, "resistivity_times_mean_free_path_1e-16_ohm_m2": 25.5, "lowest_plasma_frequency_eV": 2.15, "highest_plasma_frequency_eV": 2.73, "resistivity_times_mean_free_path_along_best_axis_1e-16_ohm_m2": 22.3, "resistivity_times_mean_free_path_along_worst_axis_1e-16_ohm_m2": 35.9}, "ground_state": {"method": "r²SCAN", "program": "dft", "energy_above_hull_meV_per_atom": 0, "magnetic_order": "none"}, "notes_on_the_results": {"notes": ["The plasma frequency is 2.73 eV in the ab plane and 2.15 along c, with a root mean square of 2.55. On their own k-mesh, these sums have 0.33 states per eV and atom at the Fermi level.", "The resistivity times λ is 22.3 × 10⁻¹⁶ Ω m² in the ab plane and 35.9 along c, with a harmonic mean of 25.5."]}, "run_times": {"this_property": ["r²SCAN single point with band energies, 7 runs (33 atoms, 147 k-points): from 21 s (bands at 25 k-points) to 2.4 min (bands at 424 k-points) on 16 vCPUs (AMD EPYC), summing to 11 min.", "BoltzTraP2, band interpolation and Boltzmann transport, 4 runs (33 atoms): from 2 s (7 bands, 25 irreducible k-points) to 4 s (8 bands, 424 irreducible k-points) on 4 vCPUs (AMD EPYC), summing to 13 s.", "Together these used 2.9 vCPU-hours."]}}